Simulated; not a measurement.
{"film": "amorphous InGaZnO₄ of low density (4.75 g/cm³)", "defect": "an added N₂ molecule", "series": "N₂ molecules in amorphous InGaZnO₄ of low density (4.75 g/cm³), from site to site", "method": "Plane-wave PAW DFT in our DFT code, at the one k-point (¼, ¼, ¼) and at the film's own fixed lattice. r²SCAN found the structures, with the middle of a smooth cutoff at 330 eV in the searches and then at 540 eV. HSE06, DD-PBE0 and HISS are single points at those structures, at 510 eV. DD-PBE0 has 1/ε∞ = 0.337 of exact exchange, by the film's calculated ε∞, and HISS is a double range-separated hybrid. An even number of electrons was relaxed without spin, and then tested for a lower magnetic state in r²SCAN, but not in the hybrids. \"HSE06, relaxed\" is no single point, but has each structure converged again in HSE06. At each charge DFT relaxed starting structures about the site. Where a first round of those gave a form of the wanted sort, with an even number of electrons, a learned potential proposed more. The lowest form of that sort was taken, which needn't be the lowest in the cell. Where hops were searched, it then settled, step by step, into any lower minimum that it reaches with its charge kept, either over less than 0.2 eV or, if that minimum is no hop away, by a way no higher than its lowest hop. The film wasn't annealed about it. Only whole, neutral N₂ was searched. The first starts lay within about 3.5 Å of the chosen O, and were followed wherever they relaxed to. No dispersion correction was added, which would lower a molecule's energy in the film. Its turning and rattling are treated as harmonic vibrations, which is crude in a wide void. A hop moves the defect by over 1.5 Å, or changes which anions are bonded to each other. It keeps its charge all the way, and in r²SCAN has a barrier back of at least 0.15 eV. Ways on which the charge leaves for a band weren't aimed at, and don't count. A hop may only cross the void that it's in, and leaving that can take several times as much, so the lowest doesn't show how mobile it is. It starts beside its cell's widest void, so the barriers to leaving that are probably higher than those between narrower places. A hop's barrier is r²SCAN's highest saddle over the start, with no zero-point energy or correction for images. Where it has several, those within 0.1 eV of that one were tested too, and some lower ones, as where its prefactor is large. Its rate adds the waiting time over any of them that lengthens the wait by a quarter or more in some method. An untested one may still be the slowest. A rate is along that one way, and counts no time in any minimum but the start. A hop's end may fall further. A single hop may be undone, so these aren't the activation energies of diffusion. Climbing-image nudged elastic bands (NEBs) ran towards the likeliest neighbouring minima. A saddle was sought at each hump, and any that converged was relaxed down both sides, until saddles, or NEBs with no hump, joined the two ends, or a few rounds had run. The lowest hops found are given, with each sort of end in turn. Rates are from harmonic transition-state theory with quantum modes and no thermal expansion, times Skodje and Truhlar's tunnelling factor for a parabolic barrier. A prefactor is one saddle's rate divided by exp(−barrier/kT), so it includes the zero-point energy, which the barrier leaves out. Every method's rate has r²SCAN's prefactor, in which any other mode within 15 cm⁻¹ of zero counts as 15. The modes are the whole cell's, at the lower cutoff. Structures and charges are r²SCAN's. A way that was still unjoined after a few rounds of NEBs was dropped, unless those put it under every joined hop, in which case more were run. In, Ga and Zn count as bonded to O, F or N within 2.65, 2.35 and 2.5 Å, and to Cl within 0.35 more. Two anions are bonded within 2.1 Å, or 2.3 with Cl. A metal's count of O leaves out an added O₂. Its bond to O is broken or made if it passes that length by 0.15 Å on both sides.", "film's_making": "The film is modelled by 8 cubic, periodic and stoichiometric cells of 168 atoms, with no surface and no hydrogen of their own. A learned potential cooled each from a melt, at 10 K/ps from 1,900 to 700 K, in a swollen box that it then released, which left it less dense, with wider voids. r²SCAN relaxed the cells to zero pressure, though a cube keeps a shear stress of about 1 GPa, and aged them: it put a vacancy (neutral, and +2) or a proton at each O, or a hydride beside each metal atom, relaxed, undid that and relaxed again, and kept any form that was over 0.04 eV lower with no O–O or metal–metal bond. A wider search can still find lower ones. A sputtered or ALD film isn't made so, and its structure may differ.", "known_errors": "At 14 sites of seven such defects in two compositions, r²SCAN's search was repeated with about twice the starts and paths. Two, of F and Cl in an O's place, found lower starts and hadn't ended. Of the others' 14 lowest barriers, eight stayed within 0.05 eV, and six fell, by 3 to 23%, so a lower hop is often missed. Converged again in cells four times as large, in r²SCAN at the lower cutoff, 13 barriers moved by 0.06 eV (root mean square; 4% of their mean), and one of them by about 20%. Another, which moves 26 atoms, didn't converge there. At the same structures, 94 r²SCAN barriers, none of them O₂'s, differed in VASP by 0.05 eV (root mean square; 4% of their mean), and the oxide ion's by 9%. Against the RPA at the same structures, 131 barriers of F, Cl, N₂ and the oxide ion differed by 8% in r²SCAN, 4% in HSE06, 5% in DD-PBE0 and 14% in HISS (root mean squares, over their mean of 1.3 eV). These defects' prefactors weren't tested, and nor was the harmonic approximation.", "lab_check": "We know of no measured barrier or rate that is surely this defect's, so these values are unchecked.", "cell": {"atoms": "In24 Ga24 Zn24 O96", "side_Å": 13.77, "film's_density_g/cm³": 4.75}, "site": "cell 5, site 95, an O that was chosen beside its cell's widest void", "charges": [{"charge": "0", "start": {"it_is": "an N₂ molecule", "bonds": ["N–N at 1.092 Å"], "its_anions": [{"atom": "N", "its_metals_(and_how_many_O_each_has)": "none", "Bader_charge_e": 0.07}, {"atom": "N", "its_metals_(and_how_many_O_each_has)": "none", "Bader_charge_e": -0.06}]}, "search": "84 relaxations at neighbouring places, 9 NEBs and 6 saddles, some of which may be the same", "hops": "None with a converged saddle, and its charge and spin kept all the way, was found within about 4 eV, which doesn't show that there is none.", "notes": ["It also shifts to and from a neighbouring place, over less than 0.2 eV and with too low a barrier back to count as a hop."]}], "note_on_the_runs": "A run of rough relaxations has up to four, with the time of all and the steps of the longest.", "run_times": ["rough r²SCAN relaxations of a search, in our DFT code, 21 runs (170 atoms): 956 to 2,159 s each on 4 vCPUs (AMD EPYC, Intel Xeon).", "rough r²SCAN bands, with their saddles and descents, in our DFT code, 9 runs (170 atoms): 593 to 3,857 s each on 4 vCPUs (AMD EPYC, Intel Xeon)."]}